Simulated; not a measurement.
{"material": "Fm-3m LuS(100) on Pm-3m SrTiO₃(100)", "family": "metals on semiconductors and insulators", "design": {"substrate": "SrTiO3", "film": "LuS", "fit": 1}, "method": "One abrupt interface between two stoichiometric slabs in vacuum, at 0 K, with the film strained to the substrate. Indices are on the axes of each space group's standard setting. Each crystal was relaxed beforehand in r²SCAN+rVV10 in VASP. The learned potential PET-MAD ranked its faces and endings, and with D3 chose the arrangement, and but for magnetic metals and some other magnets set the film's thinning and inner displacements and each slab's far face, which DFT holds as they are. r²SCAN+rVV10 in our DFT code (PAW, 480 eV, dipole correction) relaxed up to 6 Å on each side of the interface, and the same atoms of each slab alone, for up to three pairs of endings. The values are those of the pair with the highest work of separation less the cost of its two cuts, which is the potential's less what the bare slabs gain in DFT. Band edges are those of the unstrained bulk crystals in HSE06, plus any spin–orbit shift from r²SCAN in VASP, lined up by the atoms' potentials in each slab's middle, and followed to the interface along any field there.", "check_against_measurements": {"summary": "The barriers were compared with published measurements on 249 pairs, whatever face was measured and with a pair's two barriers related by its measured gap, and were 0.45 eV off for electrons and 0.53 for holes (root mean square), with the largest misses on wide gaps. Their differences between two substrates under one metal beat predicting none, though for electrons only narrowly without the gaps of over 5 eV, but those between two metals on one substrate didn't: they were 0.44 eV off against 0.38, though 70% of those measured at 0.2 eV or more had the right sign. The works were compared with those of 62 pairs, mostly from liquid drops on ceramics or glass and then raised by 28% (the median by which the solid metals' calculated surface energies exceed their liquids' measured surface tensions), and were 0.76 J/m² too high on average, most of all on nitrides, SiC and diamond, and their differences were worse than predicting none (1.04 against 0.54 J/m²). The dipole is unchecked. Where two metals' barriers were calculated to differ by 0.65 eV or more, the measured difference was typically a third of that, so a ranking of metals is the calculation's, and may not hold in real contacts. The 25 electron barriers that were calculated at 0.6 eV or less, with 1.5 eV or more for holes, were 0.5 eV too low on average. About a fifth of the library was added after this comparison: most of its magnets, ordered alloys and semimetals, every crystal of over 24 atoms, and those with Pr, Nd or a noble gas. Eleven electron barriers with those metals, seven of them Cr's, were then 0.77 eV off, or 0.43 without Cr on BN, which was 2.2 eV too low. Three more were stopped unfinished.", "properties": {"electron barrier": {"bar": "missed, with an error in a change of substrate of 0.63 eV, against a bar of 0.40 and 1.31 for predicting no change", "least_change_taken_as_resolved": "0.65 eV"}, "hole barrier": {"bar": "missed, with an error in a change of substrate of 0.80 eV, against a bar of 0.40 and 1.71 for predicting no change", "least_change_taken_as_resolved": "0.8 eV"}}, "failed": {"a barrier's change between two metals on one substrate": "an error of 0.44 eV, against a bar of 0.40 and 0.38 for predicting no change", "work of separation": "an error in a change of 1.04 J/m², against a bar of 0.45 and 0.54 for predicting no change"}}, "known_limit": "Against measurements of liquid metals on crystals with a gap, this method's works of separation did worse than predicting no change. They are those of ideal, clean faces, and can be many times the measured ones, above all on diamond, SiC and nitrides. Where our DFT code holds a lanthanide's 4f shell in the core, it uses pslibrary's PAW files with an added f projector. That projector was set by agreement with VASP, so a repeat in VASP isn't wholly independent.", "warnings": ["The 4f electrons of Lu are held in the core, as for a trivalent atom, by pslibrary's PAW files with an added f projector that was set by agreement with VASP.", "Nothing tests how far the two crystals would react in time, or whether this interface could be grown. Other faces, endings or oxygen contents can give very different values."], "caution": "Some of these results are doubtful; see the notes after them.", "substrate": {"formula": "SrTiO3", "space_group": "Pm-3m", "lattice_lengths_A": [3.902, 3.902, 3.902], "face": "(100)", "cells_in_the_ending": 1, "outer_planes_before_relaxing": "TiO₂, SrO at 2.0 Å", "on_the_relaxed_bare_face": "each element's outermost atom lies at a depth of 0.0 Å for O, 0.1 Å for Ti and 1.8 Å for Sr", "hse06_gap_eV": 3.34, "r2scan_rvv10_gap_without_spin_orbit_coupling_eV": 2.27, "spin_orbit_coupling_included": true, "bare_ionisation_energy_eV": 7.14, "bare_electron_affinity_eV": 3.81}, "film": {"formula": "LuS", "space_group": "Fm-3m", "lattice_lengths_A": [5.339, 5.339, 5.339], "face": "(100)", "cells_in_the_ending": 1, "outer_planes_before_relaxing": "LuS, LuS at 2.7 Å", "on_the_relaxed_bare_face": "each element's outermost atom lies at a depth of 0.0 Å for S and 0.3 Å for Lu", "note": "The lattice lengths are the unstrained crystal's, and the bare levels the strained film's.", "bare_work_function_eV": 2.35}, "fit": "1 cell of LuS(100) on 1 of SrTiO₃(100), with [01-1] along [010], in 15.2 Å² and 35 atoms; the film is strained by +3.4% and +3.4% in the plane and −0.7% along its normal", "values": {"electron_barrier_eV": 0.03, "hole_barrier_eV": 3.3, "work_of_separation_J_per_m2": 3.02, "shortest_distance_across_A": 2.33, "interface_dipole_eV": -1.49}, "standard_errors": {"electron_barrier_eV": 0.2, "hole_barrier_eV": 0.2, "interface_dipole_eV": 0.2}, "definitions": {"electron_barrier_eV": "The substrate's conduction edge less the Fermi level.", "hole_barrier_eV": "The Fermi level less the substrate's valence edge.", "work_of_separation_J_per_m2": "The energy to part the interface into two relaxed slabs, with the film still strained.", "shortest_distance_across_A": "The shortest distance between an atom of the substrate and one of the film.", "interface_dipole_eV": "How far joining raises the film's levels against the substrate's, from where a common vacuum level puts them.", "standard_errors": "Rough allowances for tied endings, a field in a slab, charge in r²SCAN's bands or a semimetal's gap on the k-mesh. They aren't statistical, and leave out the method's own error."}, "search": ["the learned potential PET-MAD, with D3's dispersion, relaxed 32 placings of 2 pairs of endings, and has a work of separation of 2.87 J/m² for this one", "SrTiO₃ ends, before relaxing and in one cell of its face, in TiO₂, SrO at 2.0 Å", "LuS ends, before relaxing and in one cell of its face, in LuS, LuS at 2.7 Å"], "other_endings": ["in the same DFT with SrTiO₃ ending in SrO, TiO₂ at 2.0 Å, which ranks 0.76 J/m² behind: electron barrier 0.19 eV, hole barrier 3.14 eV, dipole +0.89 eV and work of separation 2.26 J/m², with a bare ionisation energy of 4.60 eV for SrTiO₃ and Lu–O nearest across (its joined cell's furthest atom, of O, moved 0.27 Å; less sure, for charge in r²SCAN's own bands)"], "bonding": "shortest distance across 2.33 Å (Lu–O, the film's atom first); contacts within 1.17 times their covalent radii and 0.7 Å of both atoms' shortest: Lu–O 26.3 per nm² at 2.33 Å, S–Ti 6.6 per nm² at 2.64 Å", "structure": {"cell_A": [[3.902, 0.0, 0.0], [0.0, 3.902, 0.0], [0.0, 0.0, 44.8]], "symbols": "Sr O Ti O O Sr O Ti O O Sr O Ti O O Sr O Ti O O Sr O Ti O O Lu S Lu S Lu S Lu S Lu S", "substrate_atoms": 25, "positions_from_the_learned_potential_A": [[0.0, 0.0, 7.19], [1.95, 1.95, 6.98], [1.95, 1.95, 8.88], [3.9, 1.95, 8.93], [1.95, 3.9, 8.93], [0.0, 0.0, 10.93], [1.95, 1.95, 10.89], [1.95, 1.95, 12.83], [0.0, 1.95, 12.83], [1.95, 0.0, 12.83], [0.0, 0.0, 14.78], [1.95, 1.95, 14.78], [1.95, 1.95, 16.73], [0.0, 1.95, 16.73], [1.95, 0.0, 16.73], [0.0, 0.0, 18.68], [1.95, 1.95, 18.68], [1.95, 1.95, 20.58], [0.0, 1.95, 20.69], [1.95, 3.9, 20.69], [0.0, 0.0, 22.41], [1.95, 1.95, 22.69], [1.95, 1.95, 24.53], [0.0, 1.95, 24.82], [1.96, 3.9, 24.81], [0.01, 3.9, 37.54], [1.96, 1.95, 37.82], [1.96, 1.95, 35.05], [0.01, 0.0, 34.99], [0.01, 0.0, 32.37], [1.96, 1.95, 32.37], [1.95, 1.94, 29.77], [0.0, 3.9, 29.59], [0.0, 3.9, 26.21], [1.96, 1.95, 27.14]], "relaxed_positions_A": [[0.0, 0.0, 7.19], [1.95, 1.95, 6.98], [1.95, 1.95, 8.88], [3.9, 1.95, 8.93], [1.95, 3.9, 8.93], [0.0, 0.0, 10.93], [1.95, 1.95, 10.89], [1.95, 1.95, 12.83], [0.0, 1.95, 12.83], [1.95, 0.0, 12.83], [0.0, 0.0, 14.78], [1.95, 1.95, 14.78], [1.95, 1.95, 16.73], [0.0, 1.95, 16.73], [1.95, 0.0, 16.73], [0.0, 0.0, 18.68], [1.95, 1.95, 18.68], [1.95, 1.95, 20.59], [0.0, 1.95, 20.7], [1.95, 3.9, 20.7], [0.0, -0.0, 22.39], [1.95, 1.95, 22.72], [1.95, 1.95, 24.57], [0.0, 1.95, 24.87], [1.95, 3.9, 24.87], [0.01, 3.9, 37.6], [1.96, 1.95, 37.88], [1.95, 1.95, 35.11], [0.0, 0.0, 35.05], [0.0, -0.0, 32.43], [1.95, 1.95, 32.43], [1.95, 1.95, 29.85], [0.0, 3.9, 29.7], [0.0, 3.9, 26.14], [1.95, 1.95, 27.21]], "largest_force_eV_per_A": 0.03}, "notes_on_the_results": {"warnings": ["The Fermi level has reached r²SCAN's own conduction band, whose carriers hold it back, so the barriers are less sure. The edges are read just behind the relaxed atoms."]}, "run_times": ["structure search with the learned potential PET-MAD and D3 (35 atoms): 141 s on 16 vCPUs (AMD EPYC).", "r²SCAN+rVV10 potentials and edges of a bulk crystal in our DFT code (5 atoms): 4 s on 16 vCPUs (AMD EPYC).", "HSE06 band edges of a bulk crystal in our DFT code (5 atoms): 5 s on 16 vCPUs (Intel Xeon).", "r²SCAN+rVV10 relaxation of a slab in our DFT code, 3 runs (10 to 35 atoms): 22 to 143 s each on 16 vCPUs (AMD EPYC).", "r²SCAN+rVV10 single point of a slab in our DFT code, 3 runs (10 to 35 atoms): 7 to 246 s each on 16 vCPUs (AMD EPYC, Intel Xeon).", "r²SCAN+rVV10 relaxation of a slab in our DFT code, 2 runs (25 atoms): 20 to 36 s each on 16 vCPUs (AMD EPYC, Intel Xeon).", "r²SCAN+rVV10 single point of a slab in our DFT code, 2 runs (25 atoms): 15 to 16 s each on 16 vCPUs (AMD EPYC)."]}